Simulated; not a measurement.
{"formula": "Ra3CoN3", "space_group": "P6_3/m", "property": "Bader charges", "method": {"name": "r²SCAN, with Bader's analysis of the density", "program": "our DFT code", "known_error": "In our tests on over 100 crystals, our DFT code's and VASP's mean charges of an element differed by 0.01 e in the median, and by about 0.3 e at most, in perchlorates, where our DFT code's match a calculation with all the electrons."}, "notes": ["A Bader charge is not an oxidation state: in a salt it's usually smaller, and in an alloy it also counts how the atoms share the space.", "Our own script averages the atoms' charges, and gives any maximum of the density on a bond between two like atoms of a non-metal or metalloid to those atoms.", "Electrons between the atoms, as in an electride, count as an atom's unless the density has a maximum there.", "The values leave out spin–orbit coupling.", "The remaining notes are on the crystal's structure and ground state.", "One compound that might be among its lowest competing phases, RaCoN (structure by analogy, space group Pnma, with 60 atoms in its primitive cell), went uncalculated, so the energy above the hull may be too low.", "Nearly all the compounds of Ra from which the hull is built are copies of like elements' compounds, so a missing competing phase is likelier than usual.", "r²SCAN can give a metal moments that are too large, or that the real one lacks, and can choose the wrong order."], "caution": "The crystal's structure or ground state is in some doubt; see the notes after the results.", "structure": {"cell": {"a": 8.494, "c": 5.596}, "sites": [["Ra", "6h", 0.3624, 0.0698, 0.25], ["Co", "2c", "1/3", "2/3", 0.25], ["N", "6h", 0.1333, 0.6811, 0.25]], "relaxed_in": "r²SCAN", "starting_structure": "a guess, made by putting other elements into another crystal's structure, with its cell estimated from like compounds, by learned potentials and a fit to DFT's volumes"}, "values": {"mean_charges_e": {"Ra": 1.28, "Co": 0.8, "N": -1.52}, "mean_basin_volumes_Å3": {"Ra": 34.4, "Co": 14.7, "N": 18.3}, "electrons_outside_the_atoms_per_formula_unit": 0.06}, "ground_state": {"method": "r²SCAN", "program": "our DFT code", "energy_above_hull_meV_per_atom": 0, "magnetic_order": "antiferromagnetic"}, "notes_on_the_results": {"notes": ["The density has maxima away from the nuclei, whose 0.06 electrons per formula unit belong to no atom.", "The remaining notes are on the crystal's structure and ground state.", "A non-collinear magnetic order, of which none was calculated, is likely to be lower."]}, "run_times": {"this_property": ["Our DFT code, r²SCAN single point with Bader charges (28 atoms, 150 k-points, spin-polarised): 2.6 min on 16 vCPUs (Intel Xeon)."]}}